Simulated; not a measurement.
{"formula": "Li6PaO6", "space_group": "R-3m", "property": "band gap", "method": {"name": "HSE06, without phonons or spin–orbit coupling", "program": "dft", "known_error": "In our tests HSE06 and r²SCAN disagreed on which magnets are half-metals, as on Co₂MnSi and Co₂FeSi, and we have no test of one spin's gap against measurement."}, "notes": ["HSE06 exaggerates a metal's splitting of the spins, and can make a half-metal of one that really has no such gap, or no moments.", "The calculation keeps the crystal's symmetry, so it could miss a gap that needs orbitals or charges to order, or atoms to pair.", "The remaining notes are on the crystal's structure and ground state.", "Few compounds of Pa have been made, so a missing competing phase is likelier than usual.", "Without a U, r²SCAN can turn an insulating oxide or halide with moments into a metal.", "r²SCAN can give a metal moments that are too large, or that the real one lacks, and can choose the wrong order."], "values": {"band_gap_eV": 0.0, "gap_of_one_spin_eV": 5.66, "sizes_of_the_largest_moments_within_atomic_spheres_μB": {"O": 0.15}}, "structure": {"cell": {"a": 8.459, "c": 7.367}, "sites": [["Li", "18f", 0.3561, 0, 0], ["Pa", "3a", 0, 0, 0], ["O", "18h", 0.1279, 0.8721, 0.1436]], "relaxed_in": "r²SCAN", "starting_structure": "a guess, made by putting other elements into another crystal's structure, and relaxing or resizing it with learned potentials"}, "ground_state": {"method": "r²SCAN", "program": "dft", "energy_above_hull_meV_per_atom": 17, "band_gap_eV": 0.0, "band_gap_with_spin_orbit_eV": 0.0, "magnetic_order": "ferromagnetic"}, "notes_on_the_results": {"notes": ["It is a half-metal in HSE06: the majority spin has a gap of 5.66 eV, with the Fermi level about 0.5 eV above the gap's lower edge.", "In r²SCAN it is a half-metal too.", "The remaining notes are on the crystal's structure and ground state.", "The ground state's Fermi level lies about 0.4 eV below a gap of about 3.5 eV, with 1 hole between them for every 13 atoms.", "Spin–orbit coupling takes the ground state's density of states at the Fermi level from 0.20 to 0.29 per eV per atom."]}, "run_times": {"this_property": ["HSE06 single point with band energies (13 atoms, 100 k-points, bands at 6 k-points, spin-polarised): 71 s on 16 vCPUs (AMD EPYC).", "PBEsol+U single point, 2 runs (13 atoms, 3×3×3 k-mesh, spin-polarised): 20 to 37 s each on 4 vCPUs (Intel Xeon).", "HSE06 single point (13 atoms, 100 k-points, spin-polarised): 61 s on 16 vCPUs (Intel Xeon).", "Together these used 39 vCPU-minutes."]}}